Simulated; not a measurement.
{"series": "Zn clusters on α-cristobalite SiO₂(101) with 4.9 single silanols per nm²", "what_changes": "the number of atoms", "about": "These values are gathered from the members' own records, and the series may have further members that aren't given here. A pair of members is compared in the methods that have both. The methods disagree on it if two put it in opposite orders, each by more than any stated margin, and it's otherwise too close to tell if one is within that margin. Signs are counted likewise. A percentage is null where the mean size is within the margin. Agreement between methods doesn't show that they're right.", "quantities": [{"quantity": "heaped less flat, for the whole cluster (positive if flat is lower), in eV", "methods_and_checks": ["Slab DFT in our DFT code, on the lowest flat and heaped clusters that a search with learned potentials and DFT found. Each semilocal method relaxed those, and any hybrid's or VASP's values are single points. A positive binding is a gain. One that breaks or much stretches a bond of the slab counts as reacted, and is used only where no other was found, or where most clusters react. A cluster is heaped if an atom sits on top of others, or stands over 1.2 Å above one and clearly further from the slab, so an upright one counts. Any other is called flat, and can be tilted, puckered or even three-dimensional. Either may be a saddle. This method missed our own marks against measurements. In r²SCAN+rVV10, dimers' binding on metals had a median error of 47% (0.09 eV; always guessing the measured median gives 34%), too strong in 6 of 14, with the right sign in 10 of 11 changes over 0.1 eV. Lone atoms' binding, nearly all on metals, had a median error of 26% (0.53 eV; always guessing the measured median gives 15%), too strong in 21 of 26, with the right sign in 48 of 62 changes over 0.1 eV. Whether the flat cluster of six is the lower gave the observed wetting in 50 of 59 pairs, and wrongly said 'wets' in 9 and 'does not wet' in 0, while guessing that metals alone are wetted gets 50. No nitride, silica or passivated face was among these. The search can miss a form's lowest cluster, and the slab, its mesh or a sheet's cell can be too small. A search of twice the effort from another seed, on 25 random pairs whose surface mostly stays intact, ended over 0.1 eV lower for 8 of 129 structures and as much higher for 1 (by at most 1.2 eV, or 11% of that one's binding against free atoms). It found 6 forms that the first hadn't, and missed 3. With a denser mesh (and a metal one layer thicker) or a wider sheet, the binding per atom of 12 clusters of four against free atoms moved by at most 0.09 eV (2%). Heaped less flat moved by at most 0.11 eV (10% of its mean size), but for one case whose new search missed the lowest heap, by 2.0 eV."], "members": [{"member": "2 atoms", "r²SCAN+rVV10": 0.18, "PBEsol": 0.1, "HSE06+D3(BJ)": 0.22}, {"member": "4 atoms", "note": "Its flat form's atoms differ in height by 1.2 Å, so that form isn't a level layer.", "r²SCAN+rVV10": -0.61, "PBEsol": -0.76, "rev-vdW-DF2": -0.28, "HSE06+D3(BJ)": -0.29}, {"member": "5 atoms", "note": "Its flat form's atoms differ in height by 1.4 Å, so that form isn't a level layer. Its own record lists doubts.", "r²SCAN+rVV10": -0.55, "PBEsol": -0.67, "rev-vdW-DF2": -0.22}, {"member": "6 atoms", "note": "Its flat form's atoms differ in height by 1.5 Å, so that form isn't a level layer. Its own record lists doubts.", "r²SCAN+rVV10": -0.27, "PBEsol": -0.29, "rev-vdW-DF2": -0.22, "HSE06+D3(BJ)": -0.28}], "agreement": {"margin": 0.05, "all methods": {"on_each_member's_sign": {"agree": 4, "disagree": 0}, "on_each_pair's_order": {"agree": 4, "disagree": 0, "too_close_to_tell": 2}}, "PBEsol against r²SCAN+rVV10": {"on_each_member's_sign": {"agree": 4, "disagree": 0}, "on_each_pair's_order": {"agree": 6, "disagree": 0}, "mean_difference": -0.0925, "mean_absolute_difference_as_percent_of_the_mean_size": 23.0, "mean_absolute_difference_in_changes_between_members_as_percent_of_their_mean_size": 16.2}, "HSE06+D3(BJ) against r²SCAN+rVV10": {"on_each_member's_sign": {"agree": 3, "disagree": 0}, "on_each_pair's_order": {"agree": 2, "disagree": 0, "too_close_to_tell": 1}, "mean_difference": 0.117, "mean_absolute_difference_as_percent_of_the_mean_size": 34.9, "mean_absolute_difference_in_changes_between_members_as_percent_of_their_mean_size": 41.8}, "rev-vdW-DF2 against r²SCAN+rVV10": {"on_each_member's_sign": {"agree": 3, "disagree": 0}, "on_each_pair's_order": {"agree": 2, "disagree": 0, "too_close_to_tell": 1}, "mean_difference": 0.237, "mean_absolute_difference_as_percent_of_the_mean_size": 49.7, "mean_absolute_difference_in_changes_between_members_as_percent_of_their_mean_size": 82.4}}}, {"quantity": "binding of the last atom, against a lone adatom, in eV", "methods_and_checks": ["Slab DFT in our DFT code, on the lowest flat and heaped clusters that a search with learned potentials and DFT found. Each semilocal method relaxed those, and any hybrid's or VASP's values are single points. A positive binding is a gain. One that breaks or much stretches a bond of the slab counts as reacted, and is used only where no other was found, or where most clusters react. A cluster is heaped if an atom sits on top of others, or stands over 1.2 Å above one and clearly further from the slab, so an upright one counts. Any other is called flat, and can be tilted, puckered or even three-dimensional. Either may be a saddle. This method missed our own marks against measurements. In r²SCAN+rVV10, dimers' binding on metals had a median error of 47% (0.09 eV; always guessing the measured median gives 34%), too strong in 6 of 14, with the right sign in 10 of 11 changes over 0.1 eV. Lone atoms' binding, nearly all on metals, had a median error of 26% (0.53 eV; always guessing the measured median gives 15%), too strong in 21 of 26, with the right sign in 48 of 62 changes over 0.1 eV. Whether the flat cluster of six is the lower gave the observed wetting in 50 of 59 pairs, and wrongly said 'wets' in 9 and 'does not wet' in 0, while guessing that metals alone are wetted gets 50. No nitride, silica or passivated face was among these. The search can miss a form's lowest cluster, and the slab, its mesh or a sheet's cell can be too small. A search of twice the effort from another seed, on 25 random pairs whose surface mostly stays intact, ended over 0.1 eV lower for 8 of 129 structures and as much higher for 1 (by at most 1.2 eV, or 11% of that one's binding against free atoms). It found 6 forms that the first hadn't, and missed 3. With a denser mesh (and a metal one layer thicker) or a wider sheet, the binding per atom of 12 clusters of four against free atoms moved by at most 0.09 eV (2%). Heaped less flat moved by at most 0.11 eV (10% of its mean size), but for one case whose new search missed the lowest heap, by 2.0 eV."], "members": [{"member": "2 atoms", "r²SCAN+rVV10": 0.14, "PBEsol": 0.14, "rev-vdW-DF2": 0.04, "HSE06+D3(BJ)": 0.07}, {"member": "3 atoms", "r²SCAN+rVV10": 0.34, "PBEsol": 0.42, "rev-vdW-DF2": 0.12}, {"member": "4 atoms", "note": "Its flat form's atoms differ in height by 1.2 Å, so that form isn't a level layer.", "r²SCAN+rVV10": 0.87, "PBEsol": 1.02, "rev-vdW-DF2": 0.36}, {"member": "5 atoms", "note": "Its flat form's atoms differ in height by 1.4 Å, so that form isn't a level layer. Its own record lists doubts.", "r²SCAN+rVV10": 0.27, "PBEsol": 0.3, "rev-vdW-DF2": 0.09}, {"member": "6 atoms", "note": "Its flat form's atoms differ in height by 1.5 Å, so that form isn't a level layer. Its own record lists doubts.", "r²SCAN+rVV10": 0.4, "PBEsol": 0.33, "rev-vdW-DF2": 0.23}], "agreement": {"margin": 0.05, "all methods": {"on_each_member's_sign": {"agree": 4, "disagree": 0, "too_close_to_tell": 1}, "on_each_pair's_order": {"agree": 6, "disagree": 1, "too_close_to_tell": 3}}, "PBEsol against r²SCAN+rVV10": {"on_each_member's_sign": {"agree": 5, "disagree": 0}, "on_each_pair's_order": {"agree": 8, "disagree": 1, "too_close_to_tell": 1}, "mean_difference": 0.038, "mean_absolute_difference_as_percent_of_the_mean_size": 16.3, "mean_absolute_difference_in_changes_between_members_as_percent_of_their_mean_size": 32.7}, "rev-vdW-DF2 against r²SCAN+rVV10": {"on_each_member's_sign": {"agree": 4, "disagree": 0, "too_close_to_tell": 1}, "on_each_pair's_order": {"agree": 8, "disagree": 0, "too_close_to_tell": 2}, "mean_difference": -0.236, "mean_absolute_difference_as_percent_of_the_mean_size": 58.4, "mean_absolute_difference_in_changes_between_members_as_percent_of_their_mean_size": 54.7}}}, {"quantity": "energy per atom over the bulk metal, in eV", "methods_and_checks": ["Slab DFT in our DFT code, on the lowest flat and heaped clusters that a search with learned potentials and DFT found. Each semilocal method relaxed those, and any hybrid's or VASP's values are single points. A positive binding is a gain. One that breaks or much stretches a bond of the slab counts as reacted, and is used only where no other was found, or where most clusters react. A cluster is heaped if an atom sits on top of others, or stands over 1.2 Å above one and clearly further from the slab, so an upright one counts. Any other is called flat, and can be tilted, puckered or even three-dimensional. Either may be a saddle. This method missed our own marks against measurements. In r²SCAN+rVV10, dimers' binding on metals had a median error of 47% (0.09 eV; always guessing the measured median gives 34%), too strong in 6 of 14, with the right sign in 10 of 11 changes over 0.1 eV. Lone atoms' binding, nearly all on metals, had a median error of 26% (0.53 eV; always guessing the measured median gives 15%), too strong in 21 of 26, with the right sign in 48 of 62 changes over 0.1 eV. Whether the flat cluster of six is the lower gave the observed wetting in 50 of 59 pairs, and wrongly said 'wets' in 9 and 'does not wet' in 0, while guessing that metals alone are wetted gets 50. No nitride, silica or passivated face was among these. The search can miss a form's lowest cluster, and the slab, its mesh or a sheet's cell can be too small. A search of twice the effort from another seed, on 25 random pairs whose surface mostly stays intact, ended over 0.1 eV lower for 8 of 129 structures and as much higher for 1 (by at most 1.2 eV, or 11% of that one's binding against free atoms). It found 6 forms that the first hadn't, and missed 3. With a denser mesh (and a metal one layer thicker) or a wider sheet, the binding per atom of 12 clusters of four against free atoms moved by at most 0.09 eV (2%). Heaped less flat moved by at most 0.11 eV (10% of its mean size), but for one case whose new search missed the lowest heap, by 2.0 eV."], "members": [{"member": "2 atoms", "r²SCAN+rVV10": 1.46, "PBEsol": 1.45, "rev-vdW-DF2": 0.96}, {"member": "3 atoms", "r²SCAN+rVV10": 1.37, "PBEsol": 1.33, "rev-vdW-DF2": 0.93}, {"member": "4 atoms", "note": "Its flat form's atoms differ in height by 1.2 Å, so that form isn't a level layer.", "r²SCAN+rVV10": 1.19, "PBEsol": 1.12, "rev-vdW-DF2": 0.85}, {"member": "5 atoms", "note": "Its flat form's atoms differ in height by 1.4 Å, so that form isn't a level layer. Its own record lists doubts.", "r²SCAN+rVV10": 1.2, "PBEsol": 1.14, "rev-vdW-DF2": 0.86}, {"member": "6 atoms", "note": "Its flat form's atoms differ in height by 1.5 Å, so that form isn't a level layer. Its own record lists doubts.", "r²SCAN+rVV10": 1.19, "PBEsol": 1.15, "rev-vdW-DF2": 0.84}], "agreement": {"margin": 0.04, "all methods": {"on_each_member's_sign": {"agree": 5, "disagree": 0}, "on_each_pair's_order": {"agree": 6, "disagree": 0, "too_close_to_tell": 4}}, "PBEsol against r²SCAN+rVV10": {"on_each_member's_sign": {"agree": 5, "disagree": 0}, "on_each_pair's_order": {"agree": 7, "disagree": 0, "too_close_to_tell": 3}, "mean_difference": -0.044, "mean_absolute_difference_as_percent_of_the_mean_size": 3.4, "mean_absolute_difference_in_changes_between_members_as_percent_of_their_mean_size": 19.4}, "rev-vdW-DF2 against r²SCAN+rVV10": {"on_each_member's_sign": {"agree": 5, "disagree": 0}, "on_each_pair's_order": {"agree": 6, "disagree": 0, "too_close_to_tell": 4}, "mean_difference": -0.394, "mean_absolute_difference_as_percent_of_the_mean_size": 30.7, "mean_absolute_difference_in_changes_between_members_as_percent_of_their_mean_size": 58.3}}}]}